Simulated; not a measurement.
{"title": "Diffusion of F through Ni₃Si, as an interstitial", "series": ["F in silicides, between the sites", "Light impurities in Ni₃Si, between the sites"], "method": "Plane-wave PAW DFT in VASP 6.6.1, in a neutral periodic cell of the ideal crystal, of fixed size, with no spin–orbit coupling. The supercells have no spin, though PBEsol tested the guest's main structures for a moment. The learned potentials PET-MAD-S 1.6 and PET-OMAD-S 1.0 proposed structures and shaped the optimiser's steps, and give none of the values. r²SCAN relaxed them with quicker settings: a coarse 2×2×2 k-mesh, a smearing of 0.2 eV, a cutoff of 400 eV, and softer PAW datasets, some with fewer semicore shells. Those also gave the guest's force constants, by central differences with the host held still. Its final energies are single points at 500 eV, with the recommended or harder datasets, on a 6×6×6 mesh in the coarse mesh's density (Harris's energy), extrapolated from a smearing of 0.1 eV to none. For those each structure was given any symmetry that it had within 0.1 Å, and stretched to those datasets' lattice, which was relaxed at 800 eV. r²SCAN+rVV10, PBEsol and RPBE gave single points at those structures on the coarse mesh, stretched to each one's own lattice (for r²SCAN+rVV10 only to first order, by the pressure), and take r²SCAN's correction for the mesh and its force constants. Each relaxed its own gases and elements.", "search": "Between them the potentials found 10 forms and tried 85 paths. r²SCAN's runs on those that could matter numbered 11 for single points, 1 for relaxations and 3 for searches for saddles. Each new saddle that converged was followed down to its ends. Twenty random cases were searched again, harder and from another seed but with the same potentials. They gave no path that was over 0.02 eV (1%) lower. The guest may push out a host atom that stays near, but the crystal has no other defect. In a real film, grain boundaries are often much faster than the lattice.", "definitions": "A migration barrier is the highest saddle of the lowest path found on which the guest can travel without end in those directions, over its lowest form. Directions are on the conventional cell's three axes. The diffusivity is a lone interstitial's, from harmonic transition-state theory for each hop found, summed over the crystal's network of them. It counts only the guest's own vibrations, and leaves out the host's, tunnelling, recrossing, expansion, melting and changes of phase. The theory fails where a barrier is under a few kT, and an error of 0.1 eV is 0.75 decades at 400 °C. The activation energy and D₀ are those of the tangent to ln D against 1/kT. The permeability is the interstitials' steady flux times a film's thickness, with 1 bar of each named gas on one side and no guest on the other. It assumes a dilute solution, surfaces in equilibrium with the gases, and that no compound of the guest forms, so under a reactive gas it's only a coefficient, to be scaled down to the guest's real activity. A relaxation volume is the defect's swelling of the crystal at a fixed shape: the rise in the cell's pressure times its volume, over the bulk modulus for an even scaling of the perfect crystal. A free crystal's can differ much where the crystal is anisotropic or its atoms shift under pressure, and a small one even in sign. The strain energy is roughly what the even swelling would release, and hasn't been taken off.", "known_errors": "We found no sound measurement for this sort of guest and host, so these values are unchecked. In tests, a still finer mesh moved barriers by up to 0.04 eV (3%) in eight cases, harder datasets at 600 eV by up to 0.01 eV (1%) in six, and a self-consistent density by as much in five. The fine mesh's own correction can be 0.2 eV (about 10%), so the path that the coarse one chose may not be quite the lowest. The cell's size wasn't tested. Relaxation volumes come from the coarse mesh, and were up to 12% off for five interstitials, and probably about 20% for copper's vacancy, though one doubtful test gave 50%. A hop that seemed to lie well under the highest had only one single point, which can miss its top.", "host": {"name": "Ni₃Si", "structure": "Cu₃Au type", "space_group": "Pm-3m (221)", "r²SCAN lattice constants, Å": [3.466, 3.466, 3.466], "r²SCAN bulk modulus, under a uniform stretch with no relaxation, GPa": 239, "supercell": "108 sites, about 10 Å or more from their images", "formation energy, eV per atom": {"r²SCAN": -0.44, "r²SCAN+rVV10": -0.46, "PBEsol": -0.53, "RPBE": -0.43}, "r²SCAN mean Bader charges, e": {"Ni": -0.16, "Si": 0.47}}, "traps": "In r²SCAN, the Ni vacancy binds this guest by 2.26 eV. In r²SCAN, the Si vacancy binds this guest by 2.93 eV. With vacancies in equilibrium, r²SCAN has at most about 10^-6 of the guests as interstitials at 400 °C. So a measured diffusivity would be that much lower, unless the guest moves faster with vacancies, which wasn't calculated. Such traps lower the effective diffusivity, but not the steady permeation by interstitials.", "values": {"migration barrier in all three dimensions, eV": {"static": {"r²SCAN": 1.04, "r²SCAN+rVV10": 1.07, "PBEsol": 0.89, "RPBE": 0.78}, "with zero-point energies": {"r²SCAN": 1.01, "r²SCAN+rVV10": 1.04, "PBEsol": 0.85, "RPBE": 0.75}}, "agreement": "r²SCAN, r²SCAN+rVV10, PBEsol and RPBE put the lowest static barrier from 0.78 to 1.07 eV, a spread of 28% of r²SCAN's value.", "diffusivity": {"log₁₀ D, with D in m²/s": {"100 °C": {"r²SCAN": -20.0, "r²SCAN+rVV10": -20.4, "PBEsol": -18.2, "RPBE": -16.5}, "400 °C": {"r²SCAN": -13.7, "r²SCAN+rVV10": -13.9, "PBEsol": -12.8, "RPBE": -11.8}, "800 °C": {"r²SCAN": -10.8, "r²SCAN+rVV10": -10.9, "PBEsol": -10.2, "RPBE": -9.6}}, "activation energy at 400 °C, eV": {"r²SCAN": 1.04, "r²SCAN+rVV10": 1.07, "PBEsol": 0.91, "RPBE": 0.78}, "log₁₀ D₀ at 400 °C, with D₀ in m²/s": {"r²SCAN": -5.9, "r²SCAN+rVV10": -5.9, "PBEsol": -5.9, "RPBE": -5.9}}, "log₁₀ of the permeability, in atoms m⁻¹ s⁻¹": {"under F₂": {"100 °C": {"r²SCAN": -18.9, "r²SCAN+rVV10": -19.2, "PBEsol": -20.5, "RPBE": -17.9}, "400 °C": {"r²SCAN": -2.1, "r²SCAN+rVV10": -2.3, "PBEsol": -3.0, "RPBE": -1.6}, "800 °C": {"r²SCAN": 5.7, "r²SCAN+rVV10": 5.6, "PBEsol": 5.2, "RPBE": 6.1}}, "under HF and H₂": {"100 °C": {"r²SCAN": -56.4, "r²SCAN+rVV10": -56.6, "PBEsol": -57.6, "RPBE": -53.7}, "400 °C": {"r²SCAN": -23.0, "r²SCAN+rVV10": -23.1, "PBEsol": -23.8, "RPBE": -21.5}, "800 °C": {"r²SCAN": -7.5, "r²SCAN+rVV10": -7.6, "PBEsol": -7.9, "RPBE": -6.5}}}}, "the lowest form, in r²SCAN": {"form": "The guest lies 1.33 Å from the nearest site, which is one of Si.", "guest's nearest atoms' distances, Å": {"Si": [1.7], "Ni": [1.93, 1.93, 1.93]}, "guest's Bader charge, e": -0.88, "guest's Bader volume, Å³": 7.5, "quanta of the guest's vibrations, meV": [51, 51, 59], "relaxation volume, Å³": 14.0, "strain energy of the fixed cell, eV": 0.13, "atoms around the guest (x y z from it, Å)": "Si -0.98 -0.98 0.98; Ni 1.21 -0.89 -1.21; Ni -0.89 1.21 -1.21; Ni 1.21 1.21 0.89; Ni -2.50 -0.76 -0.97; Ni -0.76 -2.50 -0.97; Ni -2.50 0.97 0.76; Ni 0.97 -2.50 0.76; Ni 0.97 -0.76 2.50; Ni -0.76 0.97 2.50; Si -0.78 -0.78 -2.72; Si 2.72 -0.78 0.78; Si -0.78 2.72 0.78; Ni 0.99 0.99 -2.74; Ni 2.74 0.99 -0.99; Ni 0.99 2.74 -0.99"}, "the highest saddle for travel in all three dimensions, in r²SCAN": {"on a hop in which": "the guest moves 1.93 Å", "form": "The guest lies 1.27 Å from the nearest site, which is one of Ni.", "guest's nearest atoms' distances, Å": {"Ni": [1.85, 1.85, 2.4, 2.4], "Si": [2.21, 2.21]}, "guest's Bader charge, e": -0.8, "guest's Bader volume, Å³": 7.8, "quanta of the guest's vibrations across the path, meV": [32, 67], "relaxation volume, Å³": 16.2, "strain energy of the fixed cell, eV": 0.17, "atoms around the guest (x y z from it, Å)": "Ni -0.76 0.00 -1.69; Ni 1.69 0.00 0.76; Si -0.76 -1.94 0.76; Si -0.76 1.94 0.76; Ni 1.18 -1.73 -1.18; Ni 1.18 1.73 -1.18; Ni -2.37 0.00 0.63; Ni -0.63 0.00 2.37; Ni -2.38 -1.73 -1.09; Ni -2.38 1.73 -1.09; Ni 1.09 -1.73 2.38; Ni 1.09 1.73 2.38; Ni 1.23 0.00 -2.94; Ni 2.94 0.00 -1.23"}, "path": {"about": "These hops can be repeated without end, with any steps between forms that differ by under 0.35 Å, which are taken to have no barrier and aren't listed. Energies here are r²SCAN's with the quicker settings, which can be 0.1 eV or more off, over form A, which is the lowest. A form with no energy wasn't fully relaxed in DFT, and its shape may be a learned potential's.", "forms": {"A": {"energy, eV": 0.0, "form": "The guest lies 1.33 Å from the nearest site, which is one of Si.", "guest's nearest atoms' distances, Å": {"Si": [1.7], "Ni": [1.93, 1.93, 1.93]}}}, "hops": [{"from": "A", "to": "A", "top, eV": null, "note": "No saddle was shown to join these forms. The path is a learned potential's or a straight one, which DFT checked only by single points."}, {"from": "A", "to": "A", "in which": "the guest moves 1.93 Å", "top, eV": 1.08}]}, "run_times": ["a perfect crystal, relaxed in r²SCAN in VASP, 4 runs (1 to 4 atoms): 64 to 166 s each on 32 vCPUs (AMD EPYC, Intel Xeon).", "a perfect crystal, relaxed in PBEsol in VASP, 3 runs (1 to 4 atoms): 35 to 103 s each on 32 vCPUs (AMD EPYC, Intel Xeon).", "a perfect crystal, relaxed in RPBE in VASP, 3 runs (1 to 4 atoms): 33 to 78 s each on 32 vCPUs (AMD EPYC, Intel Xeon).", "a perfect crystal, relaxed in r²SCAN+rVV10 in VASP, 3 runs (1 to 4 atoms): 77 to 178 s each on 32 vCPUs (AMD EPYC, Intel Xeon).", "a reference gas, relaxed in r²SCAN in VASP, with its vibrations, 3 runs (2 atoms): 197 to 355 s each on 16 vCPUs (AMD EPYC, Intel Xeon).", "a reference gas, relaxed in PBEsol in VASP, with its vibrations, 3 runs (2 atoms): 142 to 195 s each on 16 vCPUs (AMD EPYC, Intel Xeon).", "a reference gas, relaxed in RPBE in VASP, with its vibrations, 3 runs (2 atoms): 90 to 153 s each on 16 vCPUs (AMD EPYC).", "a reference gas, relaxed in r²SCAN+rVV10 in VASP, with its vibrations, 3 runs (2 atoms): 550 to 829 s each on 16 vCPUs (AMD EPYC).", "single points in r²SCAN and r²SCAN+rVV10 in VASP, with Bader charges by critic2, and r²SCAN's levels on the fine mesh, 4 runs (108 to 109 atoms): 1,891 to 3,580 s each on 32 vCPUs (AMD EPYC, Intel Xeon).", "a PBEsol single point in VASP, on the coarse mesh, 4 runs (108 to 109 atoms): 534 to 1,068 s each on 16 vCPUs (AMD EPYC).", "a RPBE single point in VASP, on the coarse mesh, 4 runs (108 to 109 atoms): 456 to 882 s each on 16 vCPUs (AMD EPYC, Intel Xeon).", "a search for forms and paths with the learned potential PET-MAD-S 1.6, which only proposes structures (109 atoms): 654 s on 8 vCPUs (Intel Xeon).", "a search for forms and paths with the learned potential PET-OMAD-S 1.0, which only proposes structures (109 atoms): 427 s on 8 vCPUs (Intel Xeon).", "the choice of the next runs, with any further paths from the learned potential PET-MAD-S 1.6, 7 runs: 2 to 3 s each on 4 vCPUs (AMD EPYC, Intel Xeon).", "a r²SCAN single point in VASP, to screen a proposed structure, 11 runs (109 atoms): 565 to 1,979 s each on 16 vCPUs (AMD EPYC, Intel Xeon).", "a r²SCAN relaxation in VASP, with the guest's force constants (109 atoms): 2,059 s on 32 vCPUs (AMD EPYC).", "a r²SCAN search for a saddle in VASP, with the guest's force constants and a descent to its ends, 3 runs (109 atoms): 4,167 to 5,241 s each on 32 vCPUs (AMD EPYC, Intel Xeon).", "PBEsol single points in VASP, with and without spin, 2 runs (109 atoms): 1,520 to 1,569 s each on 16 vCPUs (Intel Xeon)."]}